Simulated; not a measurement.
{"material": "amorphous Si₅₆Ta₄₄ oxide", "family": "silicate, aluminate and oxynitride glasses", "design": {"Al": 0, "Mg": 0, "Sr": 0, "La": 0, "Y": 0, "Sc": 0, "Ta": 44, "Ti": 0, "nitrogen": 0}, "nominal_atomic_percent": {"Si": 17.39, "Ta": 13.66, "O": 68.94}, "method": "One small cell of this glass, which a learned potential quenched from the melt. r²SCAN in the DFT code relaxed the atoms without spin, in a cell whose volume the potential had set, and HSE06 was run on the result. A gap lies between a cell's highest filled and lowest empty levels at Γ, so tail and defect states count. The formation energy is from the elements' crystals and O₂ and N₂ molecules, with no correction. The quench is many orders of magnitude faster than any real melt's, and the glass has no hydrogen or pores, so a deposited film may be denser or lighter. This composition may crystallise or unmix when it is really melted.", "check_against_measurements": "None of these values has been checked against measurements.", "atoms_in_the_cell": {"O": 58, "Si": 14, "Ta": 12}, "shows_crystalline_order": false, "formation_energy_ev_per_atom": -2.917, "r2scan_gap_ev": 4.121, "hse06_gap_ev": 5.234, "relaxation": {"converged": true, "steps": 9, "energy_change_ev": -0.245, "largest_force_left_ev_per_angstrom": 0.017}, "structure_from_the_learned_potential": {"cubic_cell_side_angstrom": 11.004, "positions_angstrom": {"O": [[0.157, 2.182, 3.283], [4.05, 1.545, 2.945], [4.623, 4.689, 3.68], [2.177, 10.02, 7.203], [6.965, 0.209, 8.875], [0.469, 4.034, 1.345], [0.979, 9.11, 1.26], [10.013, 2.101, 10.867], [1.604, 5.117, 7.508], [9.775, 4.429, 3.274], [1.347, 10.06, 3.751], [0.394, 0.323, 6.288], [4.28, 10.347, 8.859], [2.792, 7.49, 7.513], [2.527, 7.788, 2.848], [10.516, 6.311, 6.021], [1.646, 1.954, 1.003], [5.473, 0.502, 1.047], [3.607, 9.589, 5.047], [5.113, 7.693, 3.738], [2.166, 7.749, 10.251], [8.834, 4.256, 0.731], [5.319, 1.012, 7.108], [9.011, 2.591, 4.858], [8.149, 9.276, 10.057], [1.025, 1.721, 8.959], [3.313, 10.184, 1.961], [0.427, 6.541, 0.92], [7.443, 0.178, 5.686], [7.332, 2.702, 6.731], [3.598, 3.931, 6.016], [8.081, 9.326, 7.468], [4.67, 7.894, 9.341], [6.037, 9.031, 5.735], [9.619, 6.477, 8.537], [8.756, 2.142, 2.253], [8.46, 8.418, 5.164], [1.488, 10.025, 9.487], [8.73, 6.709, 0.634], [7.09, 6.838, 9.118], [10.533, 8.215, 10.184], [2.529, 3.859, 10.319], [3.675, 5.799, 1.457], [2.806, 1.446, 5.226], [2.383, 3.533, 3.202], [5.5, 10.289, 3.383], [9.65, 6.832, 3.144], [5.123, 5.361, 9.98], [9.695, 3.811, 7.076], [10.995, 4.34, 9.517], [2.894, 6.307, 5.002], [5.083, 3.145, 0.865], [5.094, 1.7, 9.717], [5.671, 2.181, 4.834], [7.355, 2.12, 0.044], [8.066, 5.091, 5.457], [9.75, 10.908, 8.64], [5.004, 5.973, 7.512]], "Si": [[6.464, 1.482, 6.054], [4.558, 0.155, 2.352], [8.723, 2.638, 0.692], [2.04, 9.293, 2.466], [5.783, 1.826, 0.178], [9.664, 2.807, 3.419], [8.476, 3.582, 6.021], [5.366, 0.499, 8.642], [1.247, 2.884, 2.286], [7.54, 9.56, 5.974], [8.247, 10.265, 8.787], [0.81, 7.939, 0.132], [5.04, 9.17, 4.469], [5.509, 6.593, 8.948]], "Ta": [[3.805, 6.41, 3.329], [8.744, 7.475, 9.965], [3.94, 2.937, 4.35], [0.748, 2.869, 10.476], [10.738, 5.174, 7.815], [3.247, 5.703, 6.734], [3.0, 8.83, 8.828], [9.117, 6.64, 4.903], [2.075, 10.778, 5.392], [4.019, 4.515, 0.171], [9.991, 5.537, 1.638], [0.601, 0.057, 8.198]]}}, "structure_relaxed_by_dft": {"cubic_cell_side_angstrom": 11.004, "positions_angstrom": {"O": [[0.117, 2.318, 3.375], [4.127, 1.57, 2.925], [4.642, 4.704, 3.701], [2.262, 10.147, 7.249], [6.999, 0.197, 8.889], [0.394, 4.098, 1.43], [1.023, 9.153, 1.206], [9.99, 2.184, 10.922], [1.588, 5.132, 7.51], [9.656, 4.558, 3.39], [1.375, 10.14, 3.704], [0.414, 0.306, 6.28], [4.303, 10.346, 8.95], [2.794, 7.522, 7.469], [2.552, 7.846, 2.852], [10.514, 6.161, 5.917], [1.56, 2.007, 1.071], [5.508, 0.52, 1.031], [3.59, 9.597, 5.026], [5.104, 7.676, 3.721], [2.245, 7.755, 10.244], [8.82, 4.345, 0.78], [5.329, 0.886, 7.093], [8.976, 2.57, 4.899], [8.17, 9.241, 10.033], [1.048, 1.709, 9.024], [3.345, 10.211, 1.935], [0.47, 6.597, 0.912], [7.457, 0.064, 5.676], [7.34, 2.571, 6.799], [3.603, 3.94, 5.998], [8.065, 9.253, 7.472], [4.713, 7.894, 9.241], [6.009, 8.973, 5.725], [9.646, 6.509, 8.418], [8.73, 2.251, 2.299], [8.407, 8.212, 5.199], [1.43, 9.945, 9.437], [8.79, 6.774, 0.577], [7.1, 6.743, 9.131], [10.576, 8.159, 10.134], [2.446, 3.918, 10.384], [3.637, 5.802, 1.482], [2.823, 1.458, 5.188], [2.415, 3.546, 3.202], [5.515, 10.277, 3.382], [9.7, 6.911, 3.083], [5.037, 5.367, 9.94], [9.673, 3.76, 7.134], [10.959, 4.355, 9.544], [2.87, 6.306, 4.994], [5.015, 3.156, 0.814], [5.137, 1.711, 9.685], [5.685, 2.146, 4.885], [7.344, 2.2, 0.074], [8.015, 5.008, 5.53], [9.756, 10.872, 8.606], [4.976, 5.947, 7.471]], "Si": [[6.485, 1.372, 6.061], [4.602, 0.159, 2.337], [8.698, 2.736, 0.748], [2.055, 9.346, 2.436], [5.776, 1.852, 0.163], [9.616, 2.91, 3.479], [8.439, 3.512, 6.093], [5.395, 0.468, 8.655], [1.198, 2.962, 2.352], [7.54, 9.425, 5.955], [8.262, 10.234, 8.758], [0.866, 7.979, 0.084], [5.022, 9.168, 4.461], [5.519, 6.562, 8.897]], "Ta": [[3.775, 6.431, 3.334], [8.78, 7.469, 9.891], [4.002, 2.949, 4.321], [0.735, 2.843, 10.52], [10.727, 5.131, 7.851], [3.226, 5.67, 6.716], [3.045, 8.824, 8.784], [9.118, 6.444, 4.822], [2.079, 10.813, 5.373], [3.968, 4.555, 0.176], [10.016, 5.632, 1.641], [0.624, 0.053, 8.195]]}}, "run_times": ["a learned potential's quench at 7 K/ps in LAMMPS, 4 melts to a run, 4 runs (396 to 403 atoms): 2,797 to 3,153 s each on 4 vCPUs (AMD EPYC).", "a learned potential's quench of 6 small cells in LAMMPS (77 atoms): 204 s on 4 vCPUs (AMD EPYC).", "r²SCAN relaxation, 6 runs (77 to 84 atoms): 29 to 90 s each on 16 vCPUs (AMD EPYC, Intel Xeon).", "r²SCAN single point, 6 runs (77 to 84 atoms): 6 to 15 s each on 16 vCPUs (Intel Xeon).", "HSE06 single point, 6 runs (77 to 84 atoms): 13 to 39 s each on 16 vCPUs (AMD EPYC, Intel Xeon)."]}